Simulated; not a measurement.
{"formula": "La7Ni5In6Ge3", "space_group": "P-6", "property": "plasma frequency and Fermi velocity", "method": {"name": "r²SCAN", "program": "The DFT code and BoltzTraP2 26.3.1", "known_error": "In our tests on 28 metals, its plasma frequencies missed the measured ones by 13% in the median and were mostly too high, most of all in the magnets Fe and FeSn, at 1.7 and 2.6 times the measured."}, "notes": ["BoltzTraP2 interpolated the bands from 416 irreducible k-points. The sums over the Fermi surface are at 300 K, without spin–orbit coupling. The plasma frequency is Drude's, unscreened. All electrons are taken to have one mean free path λ, which isn't calculated. Correlations that make electrons heavier are left out."], "structure": {"cell": {"a": 11.461, "c": 4.285}, "sites": [["La", "1a", 0, 0, 0], ["La", "3j", 0.0717, 0.3809, 0], ["La", "3j", 0.379, 0.2968, 0], ["Ni", "1c", "1/3", "2/3", 0], ["Ni", "1e", "2/3", "1/3", 0], ["Ni", "3k", 0.2486, 0.0867, 0.5], ["In", "3k", 0.1699, 0.6488, 0.5], ["In", "3k", 0.5168, 0.1726, 0.5], ["Ge", "3k", 0.0813, 0.8498, 0.5]], "relaxed_in": "r²SCAN", "starting_structure": "a guess, made by putting other elements into another crystal's structure, and relaxing or resizing it with learned potentials"}, "values": {"plasma_frequency_eV": 1.44, "rms_fermi_velocity_1e5_m_per_s": 1.76, "resistivity_times_mean_free_path_1e-16_ohm_m2": 48.7, "lowest_plasma_frequency_eV": 1.02, "highest_plasma_frequency_eV": 2.04, "resistivity_times_mean_free_path_along_best_axis_1e-16_ohm_m2": 26.7, "resistivity_times_mean_free_path_along_worst_axis_1e-16_ohm_m2": 83.1}, "ground_state": {"method": "r²SCAN", "program": "dft", "energy_above_hull_meV_per_atom": 0, "magnetic_order": "none"}, "notes_on_the_results": {"notes": ["The plasma frequency is 1.02 eV in the ab plane and 2.04 along c, with a root mean square of 1.44. On their own k-mesh, these sums have 0.60 states per eV and atom at the Fermi level.", "The resistivity times λ is 83.1 × 10⁻¹⁶ Ω m² in the ab plane and 26.7 along c, with a harmonic mean of 48.7."]}, "run_times": {"this_property": ["r²SCAN single point with band energies, 7 runs (21 atoms, 144 k-points): from 17 s (bands at 24 k-points) to 7.7 min (bands at 416 k-points) on 16 vCPUs, summing to 22 min.", "BoltzTraP2, band interpolation and Boltzmann transport, 4 runs (21 atoms, 11 bands): from 3 s (24 irreducible k-points) to 8 s (416 irreducible k-points) on 4 vCPUs (AMD EPYC), summing to 19 s.", "Together these used 5.9 vCPU-hours."]}}